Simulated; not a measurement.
{"material": "P4/mmm TiAl(001) on Fm-3m CrN(100)", "family": "metals on semiconductors and insulators", "design": {"substrate": "CrN", "film": "TiAl", "fit": 1}, "method": "One abrupt interface between two stoichiometric slabs in vacuum, at 0 K, with the film strained to the substrate. Indices are on the axes of each space group's standard setting. Each crystal was relaxed beforehand in r²SCAN+rVV10 in VASP. The learned potential PET-MAD ranked its faces and endings, and with D3 chose the arrangement, and but for magnetic metals and some other magnets set the film's thinning and inner displacements and each slab's far face, which DFT holds as they are. r²SCAN+rVV10 in our DFT code (PAW, 480 eV, dipole correction) relaxed up to 6 Å on each side of the interface, and the same atoms of each slab alone, for up to three pairs of endings. The values are those of the pair with the highest work of separation less the cost of its two cuts, which is the potential's less what the bare slabs gain in DFT. Band edges are those of the unstrained bulk crystals in HSE06, plus any spin–orbit shift from r²SCAN in VASP, lined up by the atoms' potentials in each slab's middle, and followed to the interface along any field there.", "check_against_measurements": {"summary": "The barriers were compared with published measurements on 249 pairs, whatever face was measured and with a pair's two barriers related by its measured gap, and were 0.45 eV off for electrons and 0.53 for holes (root mean square), with the largest misses on wide gaps. Their differences between two substrates under one metal beat predicting none, though for electrons only narrowly without the gaps of over 5 eV, but those between two metals on one substrate didn't: they were 0.44 eV off against 0.38, though 70% of those measured at 0.2 eV or more had the right sign. The works were compared with those of 62 pairs, mostly from liquid drops on ceramics or glass and then raised by 28% (the median by which the solid metals' calculated surface energies exceed their liquids' measured surface tensions), and were 0.76 J/m² too high on average, most of all on nitrides, SiC and diamond, and their differences were worse than predicting none (1.04 against 0.54 J/m²). The dipole is unchecked. Where two metals' barriers were calculated to differ by 0.65 eV or more, the measured difference was typically a third of that, so a ranking of metals is the calculation's, and may not hold in real contacts. The 25 electron barriers that were calculated at 0.6 eV or less, with 1.5 eV or more for holes, were 0.5 eV too low on average. About a fifth of the library was added after this comparison: most of its magnets, ordered alloys and semimetals, every crystal of over 24 atoms, and those with Pr, Nd or a noble gas. Eleven electron barriers with those metals, seven of them Cr's, were then 0.77 eV off, or 0.43 without Cr on BN, which was 2.2 eV too low. Three more were stopped unfinished.", "properties": {"electron barrier": {"bar": "missed, with an error in a change of substrate of 0.63 eV, against a bar of 0.40 and 1.31 for predicting no change", "least_change_taken_as_resolved": "0.65 eV"}, "hole barrier": {"bar": "missed, with an error in a change of substrate of 0.80 eV, against a bar of 0.40 and 1.71 for predicting no change", "least_change_taken_as_resolved": "0.8 eV"}}, "failed": {"a barrier's change between two metals on one substrate": "an error of 0.44 eV, against a bar of 0.40 and 0.38 for predicting no change", "work of separation": "an error in a change of 1.04 J/m², against a bar of 0.45 and 0.54 for predicting no change"}}, "known_limit": "Against measurements of liquid metals on crystals with a gap, this method's works of separation did worse than predicting no change. They are those of ideal, clean faces, and can be many times the measured ones, above all on diamond, SiC and nitrides. Our DFT code often warns that a k-mesh, which is shifted off Γ, lacks the crystal's symmetry. For 107 bulk crystals with that warning, the HSE06 gaps were within 0.1 eV of VASP's. Its effect on the slabs is untested.", "warnings": ["Real CrN has another antiferromagnetic order than this one.", "HSE06 can miss a magnet's gap by over 1 eV. It makes those of iron(III)'s and chromium(III)'s oxides too wide, and those of manganese(II)'s compounds too narrow.", "Nothing tests how far the two crystals would react in time, or whether this interface could be grown. Other faces, endings or oxygen contents can give very different values."], "caution": "Some of these results are doubtful; see the notes after them.", "substrate": {"formula": "CrN", "space_group": "Fm-3m", "lattice_lengths_A": [4.15, 4.15, 4.15], "face": "(100)", "cells_in_the_ending": 1, "outer_planes_before_relaxing": "Cr₂N₂, Cr₂N₂ at 2.1 Å", "on_the_relaxed_bare_face": "each element's outermost atom lies at a depth of 0.0 Å for N and 0.1 Å for Cr", "space_group_note": "The group is that without the spins. The cell was relaxed in a magnetic order of lower symmetry.", "hse06_gap_eV": 1.62, "r2scan_rvv10_gap_without_spin_orbit_coupling_eV": 0.29, "spin_orbit_coupling_included": false, "bare_ionisation_energy_eV": 4.92, "bare_electron_affinity_eV": 3.3}, "film": {"formula": "TiAl", "space_group": "P4/mmm", "lattice_lengths_A": [2.806, 2.806, 4.061], "face": "(001)", "cells_in_the_ending": 1, "outer_planes_before_relaxing": "Ti, Al at 2.0 Å", "on_the_relaxed_bare_face": "each element's outermost atom lies at a depth of 0.0 Å for Ti and 2.0 Å for Al", "note": "The lattice lengths are the unstrained crystal's, and the bare levels the strained film's.", "bare_work_function_eV": 4.69}, "fit": "9 cells of TiAl(001) on 4 of CrN(100), with [010] along [001], in 68.8 Å² and 230 atoms; the film is strained by +0.3% and −3.1% in the plane and +1.6% along its normal", "values": {"electron_barrier_eV": 0.33, "hole_barrier_eV": 1.29, "work_of_separation_J_per_m2": 3.76, "shortest_distance_across_A": 2.03, "interface_dipole_eV": 1.06}, "standard_errors": {"electron_barrier_eV": 0.2, "hole_barrier_eV": 0.2, "interface_dipole_eV": 0.2}, "definitions": {"electron_barrier_eV": "The substrate's conduction edge less the Fermi level.", "hole_barrier_eV": "The Fermi level less the substrate's valence edge.", "work_of_separation_J_per_m2": "The energy to part the interface into two relaxed slabs, with the film still strained.", "shortest_distance_across_A": "The shortest distance between an atom of the substrate and one of the film.", "interface_dipole_eV": "How far joining raises the film's levels against the substrate's, from where a common vacuum level puts them.", "standard_errors": "Rough allowances for tied endings, a field in a slab, charge in r²SCAN's bands or a semimetal's gap on the k-mesh. They aren't statistical, and leave out the method's own error."}, "search": ["the learned potential PET-MAD, with D3's dispersion, relaxed 32 placings of 2 pairs of endings, and has a work of separation of 2.52 J/m² for this one", "CrN ends, before relaxing and in one cell of its face, in Cr₂N₂, Cr₂N₂ at 2.1 Å", "TiAl ends, before relaxing and in one cell of its face, in Ti, Al at 2.0 Å", "the potential has no spin, and was given Al in place of Cr", "in the search, magnetic CrN kept its bulk's structure throughout"], "other_endings": ["1 more pair of endings gave no result in DFT"], "bonding": "shortest distance across 2.03 Å (Ti–N, the film's atom first); contacts within 1.17 times their covalent radii and 0.7 Å of both atoms' shortest: Ti–N 17.4 per nm² at 2.03–2.46 Å, Ti–Cr 18.9 per nm² at 2.44–2.88 Å", "magnetism": ["bulk CrN is antiferromagnetic, with 2.8 µB on Cr, which came lowest from 3 collinear starts in VASP's r²SCAN before it was relaxed, by 23 meV for each magnetic atom; longer and non-collinear orders weren't tried, and the real crystal's may differ", "in our DFT code's spheres, which differ from VASP's, its magnetic atoms nearest the interface have 2.2 to 2.4 µB on Cr, against 2.3 µB on Cr at the bare face; inside the slab they have 2.4 µB on Cr", "CrN's cells are counted as magnetic ones, and its slab's moments needn't cancel", "with spins started as in the bulk, the joined cell has −1.9 µB, and its parts 0.0"], "moments_of_the_structures_atoms_bohr_magnetons": [2.42, -0.0, -2.42, 0.0, 2.35, 0.04, -2.35, -0.04, 2.37, -0.0, -2.37, 0.0, 2.36, -0.0, -2.36, 0.0, 2.36, 0.0, -2.36, -0.0, 2.36, 0.0, -2.37, -0.0, 2.37, -0.0, -2.37, -0.0, 2.36, 0.0, -2.36, -0.0, 2.33, -0.0, -2.32, 0.01, 2.31, 0.01, -2.34, -0.0, 2.22, -0.01, -2.18, -0.0, 2.42, -0.0, -2.42, 0.0, 2.35, 0.04, -2.35, -0.04, 2.37, -0.0, -2.37, 0.0, 2.36, -0.0, -2.36, 0.0, 2.36, 0.0, -2.36, -0.0, 2.36, 0.0, -2.37, -0.0, 2.37, -0.0, -2.37, -0.0, 2.36, 0.0, -2.36, -0.0, 2.33, -0.0, -2.35, 0.01, 2.31, -0.0, -2.34, -0.0, 2.23, -0.01, -2.34, -0.01, 2.42, -0.0, -2.42, 0.0, 2.35, 0.04, -2.35, -0.04, 2.37, -0.0, -2.37, 0.0, 2.36, -0.0, -2.36, 0.0, 2.36, 0.0, -2.36, -0.0, 2.36, 0.0, -2.36, -0.0, 2.36, 0.0, -2.37, 0.0, 2.36, -0.0, -2.37, 0.0, 2.32, -0.01, -2.35, 0.0, 2.33, -0.0, -2.32, -0.01, 2.23, -0.01, -2.34, 0.01, 2.42, -0.0, -2.42, 0.0, 2.35, 0.04, -2.35, -0.04, 2.37, -0.0, -2.37, 0.0, 2.36, -0.0, -2.36, 0.0, 2.36, 0.0, -2.36, -0.0, 2.36, 0.0, -2.36, -0.0, 2.37, 0.0, -2.37, 0.0, 2.36, 0.0, -2.37, -0.0, 2.33, -0.01, -2.32, 0.0, 2.33, 0.01, -2.32, -0.0, 2.35, -0.01, -2.25, 0.01, -0.0, -0.04, 0.0, 0.19, -0.0, -0.18, 0.01, 0.04, 0.0, -0.37, 0.0, -0.44, -0.0, 0.08, 0.0, -0.49, -0.0, 0.69, 0.0, 0.03, 0.01, -0.23, 0.0, 0.02, -0.01, 0.03, -0.01, -0.04, -0.01, 0.54, 0.01, -0.03, 0.0, 0.25, 0.01, -0.46, 0.0, 0.04, 0.0, -0.48, 0.01, -0.41, 0.0, -0.02, 0.0, 0.15, -0.0, 0.01, 0.0, -0.01, 0.01, 0.19, 0.0, -0.16], "structure": {"cell_A": [[5.971, 5.765, 0.0], [-5.971, 5.765, 0.0], [0.0, 0.0, 48.0]], "symbols": "Cr N Cr N Cr N Cr N Cr N Cr N Cr N Cr N Cr N Cr N Cr N Cr N Cr N Cr N Cr N Cr N Cr N Cr N Cr N Cr N Cr N Cr N Cr N Cr N Cr N Cr N Cr N Cr N Cr N Cr N Cr N Cr N Cr N Cr N Cr N Cr N Cr N Cr N Cr N Cr N Cr N Cr N Cr N Cr N Cr N Cr N Cr N Cr N Cr N Cr N Cr N Cr N Cr N Cr N Cr N Cr N Cr N Cr N Cr N Cr N Cr N Cr N Cr N Cr N Cr N Cr N Cr N Cr N Cr N Cr N Cr N Cr N Cr N Cr N Cr N Cr N Cr N Cr N Cr N Cr N Cr N Cr N Cr N Cr N Cr N Cr N Cr N Cr N Al Ti Al Ti Al Ti Al Ti Al Ti Al Ti Al Ti Al Ti Al Ti Al Ti Al Ti Al Ti Al Ti Al Ti Al Ti Al Ti Al Ti Al Ti Al Ti Al Ti Al Ti Al Ti Al Ti Al Ti Al Ti Al Ti Al Ti", "substrate_atoms": 176, "positions_from_the_learned_potential_A": [[-0.0, 7.6, 7.41], [-1.49, 9.05, 7.41], [-0.0, 10.49, 7.41], [-1.49, 6.16, 7.41], [-1.49, 9.15, 9.48], [-0.0, 10.59, 9.48], [-1.49, 6.27, 9.48], [-0.0, 7.71, 9.48], [-0.0, 10.7, 11.55], [-1.49, 6.37, 11.55], [-0.0, 7.81, 11.55], [-1.49, 9.25, 11.55], [-1.49, 6.48, 13.62], [-0.0, 7.92, 13.62], [-1.49, 9.36, 13.62], [-0.0, 10.8, 13.62], [-0.0, 8.02, 15.7], [-1.49, 9.46, 15.7], [-0.0, 10.9, 15.7], [-1.49, 6.58, 15.7], [-1.49, 9.57, 17.77], [-0.0, 11.01, 17.77], [-1.49, 6.68, 17.77], [-0.0, 8.13, 17.77], [-0.0, 11.11, 19.84], [-1.49, 6.79, 19.84], [-0.0, 8.23, 19.84], [-1.49, 9.67, 19.84], [-1.49, 6.89, 21.91], [0.0, 8.34, 21.91], [-1.49, 9.78, 21.91], [0.0, 11.22, 21.91], [0.0, 8.44, 23.99], [-1.49, 9.88, 23.99], [0.0, 11.32, 23.99], [-1.49, 7.0, 23.99], [-1.49, 9.99, 26.06], [0.0, 11.43, 26.06], [-1.49, 7.1, 26.06], [0.0, 8.54, 26.06], [-2.99, 5.77, 28.13], [-1.49, 7.21, 28.13], [-2.99, 8.65, 28.13], [-1.49, 10.09, 28.13], [-2.99, 7.6, 7.41], [1.49, 3.28, 7.41], [2.99, 4.72, 7.41], [-4.48, 6.16, 7.41], [1.49, 3.38, 9.48], [2.99, 4.83, 9.48], [-4.48, 6.27, 9.48], [-2.99, 7.71, 9.48], [2.99, 4.93, 11.55], [-4.48, 6.37, 11.55], [-2.99, 7.81, 11.55], [1.49, 3.49, 11.55], [-4.48, 6.48, 13.62], [-2.99, 7.92, 13.62], [1.49, 3.59, 13.62], [2.99, 5.03, 13.62], [-2.99, 8.02, 15.7], [1.49, 3.7, 15.7], [2.99, 5.14, 15.7], [-4.48, 6.58, 15.7], [1.49, 3.8, 17.77], [2.99, 5.24, 17.77], [-4.48, 6.68, 17.77], [-2.99, 8.13, 17.77], [2.99, 5.35, 19.84], [-4.48, 6.79, 19.84], [-2.99, 8.23, 19.84], [1.49, 3.91, 19.84], [-4.48, 6.89, 21.91], [-2.99, 8.34, 21.91], [1.49, 4.01, 21.91], [2.99, 5.45, 21.91], [-2.99, 8.44, 23.99], [1.49, 4.12, 23.99], [2.99, 5.56, 23.99], [-4.48, 7.0, 23.99], [1.49, 4.22, 26.06], [2.99, 5.66, 26.06], [-4.48, 7.1, 26.06], [-2.99, 8.54, 26.06], [0.0, 0.0, 28.13], [1.49, 1.44, 28.13], [0.0, 2.88, 28.13], [1.49, 4.32, 28.13], [2.99, 7.6, 7.41], [1.49, 9.05, 7.41], [-2.99, 4.72, 7.41], [1.49, 6.16, 7.41], [1.49, 9.15, 9.48], [-2.99, 4.83, 9.48], [1.49, 6.27, 9.48], [2.99, 7.71, 9.48], [-2.99, 4.93, 11.55], [1.49, 6.37, 11.55], [2.99, 7.81, 11.55], [1.49, 9.25, 11.55], [1.49, 6.48, 13.62], [2.99, 7.92, 13.62], [1.49, 9.36, 13.62], [-2.99, 5.03, 13.62], [2.99, 8.02, 15.7], [1.49, 9.46, 15.7], [-2.99, 5.14, 15.7], [1.49, 6.58, 15.7], [1.49, 9.57, 17.77], [-2.99, 5.24, 17.77], [1.49, 6.68, 17.77], [2.99, 8.13, 17.77], [-2.99, 5.35, 19.84], [1.49, 6.79, 19.84], [2.99, 8.23, 19.84], [1.49, 9.67, 19.84], [1.49, 6.89, 21.91], [2.99, 8.34, 21.91], [1.49, 9.78, 21.91], [-2.99, 5.45, 21.91], [2.99, 8.44, 23.99], [1.49, 9.88, 23.99], [-2.99, 5.56, 23.99], [1.49, 7.0, 23.99], [1.49, 9.99, 26.06], [-2.99, 5.66, 26.06], [1.49, 7.1, 26.06], [2.99, 8.54, 26.06], [0.0, 5.77, 28.13], [1.49, 7.21, 28.13], [0.0, 8.65, 28.13], [-4.48, 4.32, 28.13], [-0.0, 1.84, 7.41], [-1.49, 3.28, 7.41], [-0.0, 4.72, 7.41], [4.48, 6.16, 7.41], [-1.49, 3.38, 9.48], [-0.0, 4.83, 9.48], [4.48, 6.27, 9.48], [-0.0, 1.94, 9.48], [-0.0, 4.93, 11.55], [4.48, 6.37, 11.55], [-0.0, 2.05, 11.55], [-1.49, 3.49, 11.55], [4.48, 6.48, 13.62], [-0.0, 2.15, 13.62], [-1.49, 3.59, 13.62], [-0.0, 5.03, 13.62], [-0.0, 2.26, 15.7], [-1.49, 3.7, 15.7], [-0.0, 5.14, 15.7], [4.48, 6.58, 15.7], [-1.49, 3.8, 17.77], [-0.0, 5.24, 17.77], [4.48, 6.68, 17.77], [-0.0, 2.36, 17.77], [-0.0, 5.35, 19.84], [4.48, 6.79, 19.84], [-0.0, 2.47, 19.84], [-1.49, 3.91, 19.84], [4.48, 6.89, 21.91], [-0.0, 2.57, 21.91], [-1.49, 4.01, 21.91], [-0.0, 5.45, 21.91], [-0.0, 2.67, 23.99], [-1.49, 4.12, 23.99], [-0.0, 5.56, 23.99], [4.48, 7.0, 23.99], [-1.49, 4.22, 26.06], [0.0, 5.66, 26.06], [4.48, 7.1, 26.06], [-0.0, 2.78, 26.06], [2.99, 5.77, 28.13], [4.48, 7.21, 28.13], [-2.99, 2.88, 28.13], [-1.49, 4.32, 28.13], [1.0, 9.6, 40.59], [-0.99, 9.6, 38.63], [1.0, 9.6, 36.56], [-0.98, 9.59, 34.52], [0.97, 9.57, 32.39], [-1.29, 9.88, 30.15], [-2.98, 5.76, 40.59], [-4.97, 5.76, 38.63], [-2.98, 5.76, 36.56], [-4.97, 5.76, 34.5], [-2.98, 5.76, 32.48], [-4.88, 5.76, 30.45], [-0.99, 7.68, 40.59], [-2.98, 7.68, 38.63], [-0.99, 7.68, 36.56], [-2.98, 7.66, 34.51], [-0.96, 7.72, 32.39], [-2.98, 7.57, 30.47], [2.99, 7.68, 40.59], [1.0, 7.68, 38.63], [2.99, 7.68, 36.56], [0.99, 7.69, 34.52], [2.99, 7.82, 32.53], [1.29, 7.42, 30.15], [-0.99, 3.84, 40.59], [-2.98, 3.84, 38.63], [-0.99, 3.84, 36.56], [-2.98, 3.85, 34.51], [-0.96, 3.8, 32.39], [-2.98, 3.95, 30.47], [1.0, 5.76, 40.59], [-0.99, 5.76, 38.63], [1.0, 5.76, 36.56], [-0.99, 5.76, 34.5], [0.87, 5.76, 32.5], [-1.08, 5.76, 30.45], [4.98, 5.76, 40.59], [2.99, 5.76, 38.63], [4.98, 5.76, 36.56], [2.99, 5.76, 34.44], [5.11, 5.76, 32.5], [2.99, 5.76, 31.05], [1.0, 1.92, 40.59], [-0.99, 1.91, 38.63], [1.0, 1.92, 36.56], [-0.98, 1.93, 34.52], [0.97, 1.95, 32.39], [-1.29, 1.65, 30.15], [2.99, 3.84, 40.59], [1.0, 3.84, 38.63], [2.99, 3.84, 36.56], [0.99, 3.83, 34.52], [2.99, 3.69, 32.52], [1.29, 4.11, 30.15]], "relaxed_positions_A": [[0.0, 7.6, 7.41], [-1.49, 9.05, 7.41], [0.0, 10.49, 7.41], [-1.49, 6.16, 7.41], [-1.49, 9.15, 9.48], [0.0, 10.59, 9.48], [-1.49, 6.27, 9.48], [0.0, 7.71, 9.48], [0.0, 10.7, 11.55], [-1.49, 6.37, 11.55], [0.0, 7.81, 11.55], [-1.49, 9.25, 11.55], [-1.49, 6.48, 13.62], [0.0, 7.92, 13.62], [-1.49, 9.36, 13.62], [0.0, 10.8, 13.62], [0.0, 8.02, 15.7], [-1.49, 9.46, 15.7], [0.0, 10.9, 15.7], [-1.49, 6.58, 15.7], [-1.49, 9.57, 17.77], [0.0, 11.01, 17.77], [-1.49, 6.68, 17.77], [0.0, 8.13, 17.77], [0.0, 11.11, 19.84], [-1.49, 6.79, 19.84], [0.0, 8.23, 19.84], [-1.49, 9.67, 19.84], [-1.49, 6.89, 21.91], [0.0, 8.34, 21.91], [-1.49, 9.78, 21.91], [0.0, 11.22, 21.91], [-0.0, 8.44, 23.98], [-1.49, 9.88, 23.98], [0.0, 11.33, 23.98], [-1.49, 7.0, 24.0], [-1.5, 9.99, 26.05], [0.01, 11.42, 26.02], [-1.5, 7.08, 26.07], [-0.01, 8.54, 26.03], [-2.98, 5.79, 28.07], [-1.53, 7.19, 28.32], [-2.98, 8.76, 28.05], [-1.47, 10.09, 28.13], [-2.99, 7.6, 7.41], [1.49, 3.28, 7.41], [2.99, 4.72, 7.41], [-4.48, 6.16, 7.41], [1.49, 3.38, 9.48], [2.99, 4.83, 9.48], [-4.48, 6.27, 9.48], [-2.99, 7.71, 9.48], [2.99, 4.93, 11.55], [-4.48, 6.37, 11.55], [-2.99, 7.81, 11.55], [1.49, 3.49, 11.55], [-4.48, 6.48, 13.62], [-2.99, 7.92, 13.62], [1.49, 3.59, 13.62], [2.99, 5.03, 13.62], [-2.99, 8.02, 15.7], [1.49, 3.7, 15.7], [2.99, 5.14, 15.7], [-4.48, 6.58, 15.7], [1.49, 3.8, 17.77], [2.99, 5.24, 17.77], [-4.48, 6.68, 17.77], [-2.99, 8.13, 17.77], [2.99, 5.35, 19.84], [-4.48, 6.79, 19.84], [-2.99, 8.23, 19.84], [1.49, 3.91, 19.84], [-4.48, 6.89, 21.91], [-2.99, 8.34, 21.91], [1.49, 4.01, 21.91], [2.99, 5.45, 21.91], [-2.98, 8.44, 23.98], [1.49, 4.12, 23.98], [2.99, 5.55, 23.98], [-4.47, 7.0, 24.0], [1.5, 4.22, 26.05], [2.99, 5.67, 26.04], [-4.47, 7.08, 26.07], [-2.98, 8.53, 26.03], [-0.04, 0.04, 28.05], [1.53, 1.42, 28.32], [-0.02, 2.92, 28.06], [1.47, 4.32, 28.13], [2.99, 7.6, 7.41], [1.49, 9.05, 7.41], [-2.99, 4.72, 7.41], [1.49, 6.16, 7.41], [1.49, 9.15, 9.48], [-2.99, 4.83, 9.48], [1.49, 6.27, 9.48], [2.99, 7.71, 9.48], [-2.99, 4.93, 11.55], [1.49, 6.37, 11.55], [2.99, 7.81, 11.55], [1.49, 9.25, 11.55], [1.49, 6.48, 13.62], [2.99, 7.92, 13.62], [1.49, 9.36, 13.62], [-2.99, 5.03, 13.62], [2.99, 8.02, 15.7], [1.49, 9.46, 15.7], [-2.99, 5.14, 15.7], [1.49, 6.58, 15.7], [1.49, 9.57, 17.77], [-2.99, 5.24, 17.77], [1.49, 6.68, 17.77], [2.99, 8.13, 17.77], [-2.99, 5.35, 19.84], [1.49, 6.79, 19.84], [2.99, 8.23, 19.84], [1.49, 9.67, 19.84], [1.49, 6.89, 21.91], [2.99, 8.34, 21.91], [1.49, 9.78, 21.91], [-2.99, 5.45, 21.91], [2.99, 8.44, 23.98], [1.49, 9.88, 24.0], [-2.98, 5.56, 23.98], [1.49, 7.0, 23.98], [1.5, 9.98, 26.06], [-2.98, 5.64, 26.05], [1.49, 7.09, 26.03], [2.99, 8.54, 26.02], [0.04, 5.8, 28.05], [1.48, 7.23, 28.12], [0.02, 8.69, 28.06], [-4.44, 4.35, 28.32], [0.0, 1.84, 7.41], [-1.49, 3.28, 7.41], [0.0, 4.72, 7.41], [4.48, 6.16, 7.41], [-1.49, 3.38, 9.48], [0.0, 4.83, 9.48], [4.48, 6.27, 9.48], [0.0, 1.94, 9.48], [0.0, 4.93, 11.55], [4.48, 6.37, 11.55], [0.0, 2.05, 11.55], [-1.49, 3.49, 11.55], [4.48, 6.48, 13.62], [0.0, 2.15, 13.62], [-1.49, 3.59, 13.62], [0.0, 5.03, 13.62], [0.0, 2.26, 15.7], [-1.49, 3.7, 15.7], [0.0, 5.14, 15.7], [4.48, 6.58, 15.7], [-1.49, 3.8, 17.77], [0.0, 5.24, 17.77], [4.48, 6.68, 17.77], [0.0, 2.36, 17.77], [0.0, 5.35, 19.84], [4.48, 6.79, 19.84], [0.0, 2.47, 19.84], [-1.49, 3.91, 19.84], [4.48, 6.89, 21.91], [0.0, 2.57, 21.91], [-1.49, 4.01, 21.91], [0.0, 5.45, 21.91], [0.0, 2.68, 23.98], [-1.49, 4.11, 24.0], [-0.0, 5.56, 23.98], [4.48, 7.0, 23.98], [-1.5, 4.21, 26.06], [-0.01, 5.65, 26.02], [4.48, 7.09, 26.03], [0.01, 2.77, 26.03], [2.99, 5.79, 28.25], [4.5, 7.23, 28.12], [-2.98, 2.82, 28.06], [-1.52, 4.35, 28.32], [1.0, 9.62, 40.47], [-0.99, 9.61, 38.51], [1.0, 9.62, 36.44], [-0.97, 9.6, 34.42], [0.99, 9.6, 32.29], [-1.21, 9.83, 30.12], [-2.98, 5.77, 40.47], [-4.97, 5.77, 38.51], [-2.98, 5.77, 36.44], [-4.97, 5.77, 34.41], [-2.98, 5.77, 32.32], [-4.88, 5.76, 30.21], [-0.99, 7.69, 40.47], [-2.98, 7.69, 38.51], [-0.99, 7.69, 36.44], [-2.98, 7.67, 34.42], [-0.98, 7.71, 32.29], [-2.98, 7.63, 30.25], [2.99, 7.69, 40.47], [1.0, 7.69, 38.51], [2.99, 7.69, 36.44], [0.98, 7.71, 34.41], [2.99, 7.84, 32.42], [1.21, 7.5, 30.12], [-0.99, 3.85, 40.47], [-2.98, 3.85, 38.51], [-0.99, 3.85, 36.44], [-2.98, 3.88, 34.42], [-0.98, 3.83, 32.29], [-2.98, 3.92, 30.25], [1.0, 5.77, 40.47], [-0.99, 5.77, 38.51], [1.0, 5.77, 36.44], [-1.0, 5.77, 34.41], [0.87, 5.77, 32.39], [-1.09, 5.76, 30.22], [4.98, 5.77, 40.47], [2.99, 5.77, 38.51], [4.98, 5.77, 36.44], [2.99, 5.78, 34.35], [5.11, 5.77, 32.39], [2.99, 5.78, 30.93], [1.0, 1.93, 40.47], [-0.99, 1.93, 38.51], [1.0, 1.93, 36.44], [-0.97, 1.94, 34.41], [0.99, 1.94, 32.29], [-1.21, 1.73, 30.12], [2.99, 3.85, 40.47], [1.0, 3.85, 38.51], [2.99, 3.85, 36.44], [0.98, 3.83, 34.42], [2.99, 3.71, 32.43], [1.21, 4.06, 30.12]], "largest_force_eV_per_A": 0.055}, "notes_on_the_results": {"warnings": ["The Fermi level has reached r²SCAN's own conduction band, whose carriers hold it back, so the barriers are less sure. The edges are read just behind the relaxed atoms."]}, "run_times": ["structure search with the learned potential PET-MAD and D3 (230 atoms): 239 s on 16 vCPUs (AMD EPYC).", "r²SCAN+rVV10 potentials and edges of a bulk crystal in our DFT code (4 atoms): 5 s on 16 vCPUs (AMD EPYC).", "HSE06 band edges of a bulk crystal in our DFT code (4 atoms): 26 s on 16 vCPUs (Intel Xeon).", "r²SCAN+rVV10 relaxation of a slab in our DFT code, 7 runs (54 to 230 atoms): 17 to 4,523 s each on 16 vCPUs (AMD EPYC).", "r²SCAN+rVV10 single point of a slab in our DFT code, 2 runs (176 to 230 atoms): 115 to 4,180 s each on 60 vCPUs (AMD EPYC, Intel Xeon).", "r²SCAN+rVV10 single point of a slab in our DFT code, 2 runs (54 atoms): 29 to 51 s each on 16 vCPUs (AMD EPYC).", "r²SCAN+rVV10 relaxation of a slab in our DFT code, with no result: 24,661 s on 16 vCPUs (AMD EPYC)."]}